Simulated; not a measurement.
{"formula": "TaCuGa", "space_group": "Amm2", "property": "orbital make-up of the electronic states", "method": {"name": "r²SCAN, with Löwdin's projections of the states", "program": "our DFT code", "known_error": "In our tests on 61 crystals, our DFT code and VASP agreed within 0.05 eV on a centre and 1 point on a share nine times in ten, but another choice of orbitals often changes a share by 10 to 60% of itself, and typically moves a centre by 0.1 eV, or by 0.3 for an early metal's d and 0.7 for a metal's p."}, "notes": ["Our DFT code projects the states on free atoms' orbitals, made orthogonal by Löwdin's method, and our own script averages over energy, so counts and shares are approximate.", "A shell's centre is the mean energy of the middle 80% of its filled states, over all its element's atoms, and its marks are the means around their 10% and 90% points. Its count includes its share of the bonds, so a formally empty shell has one too.", "Energies are from the Fermi level, and states are counted down to −12 eV, or −17 for Ta 5d, Ga 4s and Ga 4p. A shell may have gaps between its marks, so its centre is a mean and needn't be a level. Weight in a distant band can pull a mark far out, and the centre too.", "Densities of states are of both spins, and are converged to about 5%, except beside narrow peaks and in dips. Those at the Fermi level are averaged over about 0.1 eV, so beside a steep edge they take in its tail.", "The rest of the states lies in shells that aren't named, such as most elements' outer s, or in no orbital, as between the atoms. Most metals' empty p shells aren't projected on, so their neighbours' counts and shares take in part of that weight.", "These states are calculated without spin–orbit coupling, which would split Ta 5d."], "values": {"filled_shells": {"Ta 5d": {"electrons_per_atom": 4.1, "centre_eV": -1.87, "lower_mark_eV": -5.4, "upper_mark_eV": -0.3}, "Cu 3d": {"electrons_per_atom": 9.6, "centre_eV": -3.47, "lower_mark_eV": -4.6, "upper_mark_eV": -2.0}, "Ga 4s": {"electrons_per_atom": 1.0, "centre_eV": -7.58, "lower_mark_eV": -10.8, "upper_mark_eV": -2.4}, "Ga 4p": {"electrons_per_atom": 2.5, "centre_eV": -4.06, "lower_mark_eV": -8.5, "upper_mark_eV": -1.0}}, "states_at_the_fermi_level_per_eV_per_atom": 0.34, "mean_states_per_eV_per_atom_in_ranges_from_the_fermi_level": {"−1.5 to 0 eV": 0.78, "−0.3 to 0 eV": 0.53, "0 to 0.3 eV": 0.31, "0 to 1.5 eV": 0.29}, "shares_at_the_fermi_level_percent": {"Ta 5d": 67, "Cu 3d": 13, "Ga 4p": 10, "Ga 4s": 2, "the rest": 8}, "states_at_the_fermi_level_per_eV_per_atom_of_its_element": {"Ta 5d": 0.67, "Cu 3d": 0.13, "Ga 4s": 0.019, "Ga 4p": 0.096}}, "structure": {"cell": {"a": 8.004, "b": 5.011, "c": 8.506}, "sites": [["Ta", "4c", 0.1812, 0, 0], ["Ta", "4c", 0.3123, 0, 0.3291], ["Cu", "2a", 0, 0, 0.494], ["Cu", "2b", 0.5, 0, 0.8261], ["Cu", "4d", 0, 0.2379, 0.2532], ["Ga", "4c", 0.2378, 0, 0.6708], ["Ga", "4e", 0.5, 0.2405, 0.0708]], "relaxed_in": "r²SCAN", "starting_structure": "a guess, made by putting other elements into another crystal's structure, and relaxing or resizing it with learned potentials"}, "ground_state": {"method": "r²SCAN", "program": "our DFT code", "energy_above_hull_meV_per_atom": 39, "magnetic_order": "none"}, "notes_on_the_results": {"notes": ["Within 1.5 eV of the Fermi level the density of states, per eV and atom and averaged over about 0.1 eV, is highest (1.30) at −0.40 eV. It stays above half of that from −1.23 to −0.23 eV. Within 1.5 eV of the Fermi level it is lowest (0.15) at +1.20 eV.", "The remaining notes are on the crystal's structure and ground state.", "The crystal lies 39 meV per atom above another structure of this formula, one from our own calculations in space group Cmcm."]}, "run_times": {"this_property": ["Our DFT code, r²SCAN single point with density of states (12 atoms, 320 k-points, 1,800-point k-mesh for the density of states): 1.9 min on 16 vCPUs (Intel Xeon)."]}}